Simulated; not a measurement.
{"film": "amorphous In–Ga–Zn oxide (In:Ga:Zn = 4:2:3)", "defect": "one H in an oxygen vacancy", "series": "Single H atoms in oxygen vacancies in amorphous In–Ga–Zn oxide (In:Ga:Zn = 4:2:3), from site to site", "method": "Plane-wave PAW DFT in our DFT code, at the one k-point (¼, ¼, ¼) and at the film's own fixed lattice. r²SCAN found the structures, with the middle of a smooth cutoff at 330 eV in the searches and then at 540 eV. HSE06, DD-PBE0 and HISS are single points at those structures, at 510 eV. DD-PBE0 has 1/ε∞ = 0.267 of exact exchange, by the film's calculated ε∞, and HISS is a double range-separated hybrid. An even number of electrons was relaxed without spin, and then tested for a lower magnetic state in r²SCAN, but in the hybrids only at saddles with a narrow gap. \"HSE06, relaxed\" is no single point, but has each structure converged again in HSE06. At each charge DFT relaxed starting structures about the site, and for a full shell that stayed there a learned potential proposed more. The lowest form at the site was taken, which needn't be the lowest in the cell. Where hops were searched, it then settled, step by step, into any lower minimum that it reaches with its electrons kept, either over less than 0.2 eV or, if that minimum is no hop away, by a way no higher than its lowest hop. Values are for the settled form unless they say otherwise. Only forms with the H on metal were searched, and a hydroxyl beside trapped electrons may lie lower. Further electrons count as the defect's if a metal within 4.2 Å of the H has a good share of them, so their trap may be a new bond beside it. Some starts at −1 moved metals or an O by 1 to 3 Å to make room for one, and how fast such a form arises is unknown. The learned potential followed up only the first round of those starts, and only where that gave a new or lower form. A hop moves an O or H by over 1.5 Å to another site, or changes what an H is bonded to. It keeps any trapped electrons at every minimum and saddle on its way, and in r²SCAN has a barrier back of at least 0.15 eV. Its barrier is r²SCAN's highest saddle over the start, with no zero-point energy or correction for images. Where it has several, those within 0.1 eV of that one were tested too, and some lower ones, as where its prefactor is large. Its rate adds the waiting time over any of them that lengthens the wait by a quarter or more in some method. An untested one may still be the slowest. A rate is along that one way, and counts no time in any minimum but the start. A hop's end may fall further. A single hop may be undone, so these aren't the activation energies of diffusion. Climbing-image nudged elastic bands (NEBs) ran towards the likeliest neighbouring minima. A saddle was sought at each hump, and any that converged was relaxed down both sides, until saddles, or NEBs with no hump, joined the two ends, or a few rounds had run. The lowest hops found are given, with each sort of end in turn. Rates are from harmonic transition-state theory with quantum modes and no thermal expansion, times Skodje and Truhlar's tunnelling factor for a parabolic barrier. A prefactor is one saddle's rate divided by exp(−barrier/kT), so it includes the zero-point energy, which the barrier leaves out. Every method's rate has r²SCAN's prefactor, in which any other mode within 15 cm⁻¹ of zero counts as 15. The modes are the whole cell's, at the lower cutoff. Structures and charges are r²SCAN's. In, Ga and Zn count as bonded to O within 2.65, 2.35 and 2.5 Å, and to H within 2.45, 2.2 and 2.25. A bond to O is broken or made if it passes that by 0.15 Å on both sides. Coordinates are in Å from the O, the vacant site, the H or the middle of two H.", "film's_making": "The film is modelled by 6 cubic, periodic and stoichiometric cells of 168 atoms, with no surface and no hydrogen of their own. A learned potential cooled each from a melt, at 10 K/ps from 1,900 to 700 K, at no pressure. 2 more of this film's cells were dropped for beginning to crystallise. r²SCAN relaxed the cells to zero pressure, though a cube keeps a shear stress of about 1 GPa, and aged them: it put a vacancy (neutral, and +2) or a proton at each O, or a hydride beside each metal atom, relaxed, undid that and relaxed again, and kept any form that was over 0.04 eV lower with no O–O or metal–metal bond. A wider search can still find lower ones. A sputtered or ALD film isn't made so, and its structure may differ.", "known_errors": "At 34 sites r²SCAN's search was repeated with twice the effort and another seed. Of their 50 lowest barriers, 37 stayed within 0.05 eV. The rest moved by a median of 24%, and three several-fold, mostly as the defect began in another form. At the full cutoff and with opposite finite differences, 12 hops' r²SCAN prefactors moved by 0.08 of a decade (root mean square; 20%), but the harmonic approximation itself wasn't tested. Converged again in cells eight times as large, in r²SCAN at the lower cutoff, 61 barriers moved by 0.10 eV (root mean square; 12% of their mean), and most where the defect rearranges the film widely. Nine more had saddles whose filled level lay over r²SCAN's conduction edge or within 0.3 eV of it, and at least four of those ionised. Even with their electrons kept at the defect, the nine fell by 25% on average (17% in HSE06 at those structures), and two by over 75%. At the same structures, 31 r²SCAN barriers differed in VASP by 0.05 eV (root mean square; 6%). Against the RPA at the same structures, 36 barriers of defects with H were on average 12% lower in r²SCAN, and 7 to 8% in HSE06 and DD-PBE0, while HISS's scattered by 12%. For 24 of bare vacancies, the root mean square difference was 5% in HSE06 and DD-PBE0, 10% in r²SCAN and 14% in HISS.", "lab_check": "We found no measured barrier or rate that is known to be this defect's, so these values are unchecked. Models of films' anneals and transistors' drift that were built on like calculations have missed their tests against measurements.", "cell": {"atoms": "In32 Ga16 Zn24 O96", "side_Å": 12.96, "film's_density_g/cm³": 6.04}, "site": "cell 4, site 132 (In3Zn), an O that was chosen at random, apart from its cell's others", "charges": [{"charge": "+1", "start": {"vacant_O_site_in_the_perfect_film": {"its_metals_(and_how_many_O_each_has)": "Zn at 2.05 Å (5 O), In at 2.12 Å (6 O), In at 2.14 Å (5 O), In at 2.38 Å (5 O)", "Bader_charge_e": -1.28, "electron's_potential_energy_over_the_mean_at_O_eV": 0.29}, "hydrogen_is": "H on metal", "hydrogen": [{"nearest_O_Å": 2.6, "its_metals": "In at 1.89 Å (4 O), In at 1.90 Å (5 O)", "Bader_charge_e": -0.47}]}, "search": "36 relaxations at neighbouring places, 28 NEBs and 42 saddles", "ionising": "It can give electrons to the conduction band, as it becomes a hydroxyl. In r²SCAN the lowest such way found has its top 1.66 eV over the start. That is only an upper bound, and has no rate, since the band lies well over its true edge at this k-point.", "hops": [{"hop": "from H on metal to a hydroxyl", "saddles_on_the_way": 1, "H_moves_Å": [2.0], "film's_change": {"furthest_move": "In by 0.35 Å", "bonds_broken": "1 Zn–O"}, "saddle": {"its_unstable_mode_moves_most": "H", "hydrogen": [{"nearest_O_Å": 1.408, "next_O_Å": 2.91, "between_those_O_Å": 2.9, "nearest_O's_metals": "Zn at 2.06 Å (5 O), In at 2.14 Å (4 O), In at 2.20 Å (6 O)", "its_metals": "In at 2.13 Å (5 O), In at 2.15 Å (4 O)", "Bader_charge_e": -0.09}], "atoms_within_3.5_Å_of_the_moving_H_xyz": "H 0.00 0.00 0.00; O 1.32 0.37 0.32; In -1.98 -0.73 -0.31; In 1.38 -1.36 -0.92; In -1.12 1.85 1.48; O -0.09 0.59 2.84; Zn 1.81 2.26 -0.32; In 1.78 -0.50 2.28; Zn -0.48 1.25 -2.65; O -0.01 3.00 0.17; O -1.97 -1.55 1.68; O -2.78 1.15 0.38; O -2.32 0.46 -2.21; O 2.09 -2.43 0.75; O 1.52 2.02 -2.32; O 0.07 -0.42 -3.44", "imaginary_wavenumber_cm⁻¹": 1369}, "end": {"hydrogen_is": "a hydroxyl", "hydrogen": [{"nearest_O_Å": 0.966, "next_O_Å": 2.26, "between_those_O_Å": 2.88, "nearest_O's_metals": "Zn at 2.09 Å (5 O), In at 2.22 Å (6 O), In at 2.32 Å (4 O)", "Bader_charge_e": 0.53}], "trapped_electrons": {"of_the_highest_filled_level": "In with 4 O has 18% (and gains 0.56 e), In with 5 O has 15% (and gains 0.47 e)", "closest_of_those_metals": "In–In at 3.05 Å, against 3.68 in the perfect film"}}, "end_over_the_start_eV": {"r²SCAN": 0.14, "HSE06": 0.07, "DD-PBE0": 0.1, "HISS": 0.29, "HSE06, relaxed": 0.07}, "barrier_eV": {"r²SCAN": 1.05, "HSE06": 1.1, "DD-PBE0": 1.15, "HISS": 1.41, "HSE06, relaxed": 1.1}, "barrier's_range_across_methods": {"eV": 0.36, "percent_of_their_mean": 31}, "zero-point_change_eV": -0.1, "rates": {"100 °C": {"prefactor_THz": 5600.0, "log10_of_the_rate_per_second": {"r²SCAN": 1.6, "HSE06": 0.8, "DD-PBE0": 0.3, "HISS": -3.3, "HSE06, relaxed": 0.8}, "range_in_decades": 4.9, "H's_rate_over_D's": 5.2}, "250 °C": {"prefactor_THz": 1200.0, "log10_of_the_rate_per_second": {"r²SCAN": 5.0, "HSE06": 4.5, "DD-PBE0": 4.1, "HISS": 1.5, "HSE06, relaxed": 4.5}, "range_in_decades": 3.5, "H's_rate_over_D's": 2.4}, "400 °C": {"prefactor_THz": 740.0, "log10_of_the_rate_per_second": {"r²SCAN": 7.0, "HSE06": 6.6, "DD-PBE0": 6.3, "HISS": 4.3, "HSE06, relaxed": 6.6}, "range_in_decades": 2.7, "H's_rate_over_D's": 1.9}}}, {"hop": "from H on metal to a hydroxyl", "saddles_on_the_way": 1, "H_moves_Å": [2.68], "film's_change": {"furthest_move": "In by 0.30 Å"}, "saddle": {"its_unstable_mode_moves_most": "H", "hydrogen": [{"nearest_O_Å": 1.481, "its_metals": "In at 1.93 Å (4 O), Zn at 2.07 Å (4 O)", "Bader_charge_e": -0.09}], "atoms_within_3.5_Å_of_the_moving_H_xyz": "H 0.00 0.00 0.00; O -0.04 0.24 -1.46; In 1.32 -0.70 1.22; Zn -0.54 1.90 -0.61; O -2.38 1.00 -0.21; O 0.86 -2.54 0.21; In -2.14 -0.21 1.61; In -2.16 -0.65 -1.65; O -2.24 -1.87 0.31; O 1.55 2.56 -0.30; O 3.00 -0.34 -0.06; In 0.96 -2.40 -1.82; O 1.78 0.99 2.47; Zn 1.27 0.59 -2.93; O -0.99 -2.16 -2.51", "imaginary_wavenumber_cm⁻¹": 1267}, "end": {"hydrogen_is": "a hydroxyl", "hydrogen": [{"nearest_O_Å": 0.968, "next_O_Å": 2.36, "between_those_O_Å": 3.25, "nearest_O's_metals": "Zn at 1.98 Å (4 O), Zn at 2.02 Å (4 O), In at 2.48 Å (6 O)", "Bader_charge_e": 0.53}], "trapped_electrons": {"of_the_highest_filled_level": "In with 4 O has 15% (and gains 0.52 e), In with 5 O has 14% (and gains 0.44 e)", "closest_of_those_metals": "In–In at 3.20 Å, against 3.68 in the perfect film"}}, "end_over_the_start_eV": {"r²SCAN": 0.04, "HSE06": 0.0, "DD-PBE0": 0.04, "HISS": 0.25, "HSE06, relaxed": -0.03}, "barrier_eV": {"r²SCAN": 1.28, "HSE06": 1.34, "DD-PBE0": 1.39, "HISS": 1.62, "HSE06, relaxed": 1.35}, "barrier's_range_across_methods": {"eV": 0.34, "percent_of_their_mean": 24}, "zero-point_change_eV": -0.08, "rates": {"100 °C": {"prefactor_THz": 810.0, "log10_of_the_rate_per_second": {"r²SCAN": -2.4, "HSE06": -3.3, "DD-PBE0": -3.8, "HISS": -7.0, "HSE06, relaxed": -3.3}, "range_in_decades": 4.6, "H's_rate_over_D's": 3.8}, "250 °C": {"prefactor_THz": 260.0, "log10_of_the_rate_per_second": {"r²SCAN": 2.1, "HSE06": 1.5, "DD-PBE0": 1.1, "HISS": -1.2, "HSE06, relaxed": 1.5}, "range_in_decades": 3.3, "H's_rate_over_D's": 2.2}, "400 °C": {"prefactor_THz": 170.0, "log10_of_the_rate_per_second": {"r²SCAN": 4.6, "HSE06": 4.2, "DD-PBE0": 3.9, "HISS": 2.1, "HSE06, relaxed": 4.2}, "range_in_decades": 2.5, "H's_rate_over_D's": 1.8}}}, {"hop": "from H on metal to a hydroxyl", "saddles_on_the_way": 1, "H_moves_Å": [3.13], "film's_change": {"furthest_move": "In by 0.51 Å", "move_over_0.5_Å": "1 In"}, "saddle": {"its_unstable_mode_moves_most": "H", "hydrogen": [{"nearest_O_Å": 1.408, "next_O_Å": 2.91, "between_those_O_Å": 3.24, "nearest_O's_metals": "Ga at 1.95 Å (5 O), In at 2.11 Å (6 O), In at 2.33 Å (5 O)", "its_metals": "In at 1.93 Å (5 O), In at 2.44 Å (4 O)", "Bader_charge_e": -0.05}], "atoms_within_3.5_Å_of_the_moving_H_xyz": "H 0.00 0.00 0.00; O -0.99 -0.08 1.00; In -1.37 0.71 -1.15; In 1.98 0.21 -1.40; O 0.43 -2.87 0.17; In -0.23 0.10 2.96; O -1.50 -0.97 -2.43; O 2.35 1.93 -0.24; In -0.21 -2.47 -1.77; O 2.94 -0.93 0.15; O 0.76 2.05 2.21; O -1.88 2.60 -0.30; Ga -2.86 -0.35 1.48; O 1.74 -0.78 2.66; In 2.66 0.97 1.64; O 1.55 -1.51 -2.47; In -0.21 3.29 0.80; O -3.40 0.26 -0.33", "imaginary_wavenumber_cm⁻¹": 1493}, "end": {"hydrogen_is": "a hydroxyl", "hydrogen": [{"nearest_O_Å": 0.999, "next_O_Å": 1.75, "between_those_O_Å": 2.73, "nearest_O's_metals": "Ga at 2.02 Å (5 O), In at 2.24 Å (6 O), In at 2.34 Å (4 O)", "Bader_charge_e": 0.62}], "trapped_electrons": {"of_the_highest_filled_level": "In with 4 O has 20% (and gains 0.64 e), In with 4 O has 13% (and gains 0.43 e)", "closest_of_those_metals": "In–In at 2.96 Å, against 3.68 in the perfect film"}}, "end_over_the_start_eV": {"r²SCAN": -0.16, "HSE06": -0.21, "DD-PBE0": -0.17, "HISS": 0.06, "HSE06, relaxed": -0.21}, "barrier_eV": {"r²SCAN": 1.52, "HSE06": 1.59, "DD-PBE0": 1.64, "HISS": 1.91, "HSE06, relaxed": 1.59}, "barrier's_range_across_methods": {"eV": 0.39, "percent_of_their_mean": 24}, "zero-point_change_eV": -0.1, "rates": {"100 °C": {"prefactor_THz": 13000.0, "log10_of_the_rate_per_second": {"r²SCAN": -4.4, "HSE06": -5.4, "DD-PBE0": -6.0, "HISS": -9.6, "HSE06, relaxed": -5.4}, "range_in_decades": 5.2, "H's_rate_over_D's": 8.2}, "250 °C": {"prefactor_THz": 1800.0, "log10_of_the_rate_per_second": {"r²SCAN": 0.6, "HSE06": -0.1, "DD-PBE0": -0.5, "HISS": -3.1, "HSE06, relaxed": -0.1}, "range_in_decades": 3.7, "H's_rate_over_D's": 2.5}, "400 °C": {"prefactor_THz": 1000.0, "log10_of_the_rate_per_second": {"r²SCAN": 3.7, "HSE06": 3.1, "DD-PBE0": 2.8, "HISS": 0.8, "HSE06, relaxed": 3.1}, "range_in_decades": 2.9, "H's_rate_over_D's": 1.9}}, "notes": ["Its prefactor is unusually large, as the modes are much softer at the saddle. The harmonic rate may be too high."]}]}], "note_on_the_runs": "A run of rough relaxations has up to four, with the time of all and the steps of the longest.", "run_times": ["rough r²SCAN relaxations of a search, in our DFT code, 9 runs (168 atoms): 375 to 673 s each on 8 vCPUs (AMD EPYC).", "rough r²SCAN bands, with their saddles and descents, in our DFT code, 28 runs (168 atoms): 391 to 3,164 s each on 8 vCPUs (AMD EPYC).", "r²SCAN saddle search and single point, in our DFT code, 4 runs (168 atoms): 273 to 334 s each on 8 vCPUs (AMD EPYC).", "single points in HSE06, DD-PBE0, HISS, with the search for lower states, in our DFT code, 6 runs (168 atoms): 44 to 117 s each on one H200.", "HSE06 saddle search and single point, in our DFT code, 3 runs (168 atoms): 29 to 38 s each on one H200.", "r²SCAN relaxation and single point, in our DFT code, 3 runs (168 atoms): 206 to 269 s each on 8 vCPUs (AMD EPYC).", "HSE06 relaxation and single point, in our DFT code, 3 runs (168 atoms): 23 to 28 s each on one H200.", "the whole cell's rough r²SCAN force constants, by finite differences, in our DFT code, 4 runs (168 atoms): 161 to 212 s each on one H200."]}